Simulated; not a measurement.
{"formula": "Sr6MnN5", "space_group": "P6_3/mcm", "property": "effective masses", "method": {"name": "r²SCAN without spin–orbit coupling or phonons, as the bare bands' conductivity masses, averaged over each edge's carriers at 300 K", "program": "The DFT code and BoltzTraP2 26.3.1", "known_error": "We have no test on magnets or on bands as narrow as its electrons' and holes', whose masses depend strongly on the functional, and whose real carriers often hop as small polarons."}, "notes": ["A carrier's mass is the harmonic mean over directions.", "The distance to the next band is the least at one k-point, among the states within 0.1 eV of the edge.", "The masses are averaged over magnetic domains.", "The moments are held in their order, which a real crystal may have lost at 300 K. Another order, even of nearly the same energy, can halve or double a heavy mass.", "The remaining notes are on the crystal's structure and ground state.", "r²SCAN can choose the wrong magnetic order, or give one to a crystal that really has none."], "caution": "The crystal's structure or ground state is in some doubt; see the notes after the results.", "values": {"electron_mass_mₑ": 4.4, "electron_masses_by_direction_mₑ": {"in the ab plane": 3.4, "along c": 9.6}, "electron_density_of_states_mass_mₑ": 6.1, "effective_density_of_conduction_states_at_300_K_per_cm3": 3.7e+20, "distance_to_the_next_conduction_band_of_its_spin_eV": 0.0, "hole_mass_mₑ": 31, "hole_masses_by_direction_mₑ": {"in the ab plane": 47, "along c": 19}, "hole_density_of_states_mass_mₑ": 12, "effective_density_of_valence_states_at_300_K_per_cm3": 1.1e+21, "distance_to_the_next_valence_band_of_its_spin_eV": 0.0}, "structure": {"cell": {"a": 6.593, "c": 13.14}, "sites": [["Sr", "12k", 0.3943, 0, 0.1202], ["Mn", "2a", 0, 0, 0.25], ["N", "4d", "1/3", "2/3", 0], ["N", "6g", 0.7293, 0, 0.25]], "relaxed_in": "r²SCAN", "starting_structure": "a guess, made by putting other elements into another crystal's structure, and relaxing or resizing it with learned potentials"}, "ground_state": {"method": "r²SCAN", "program": "dft", "energy_above_hull_meV_per_atom": 11, "magnetic_order": "antiferromagnetic"}, "notes_on_the_results": {"notes": ["The magnetic cell is twice as large as the crystal's primitive cell. That folds the bands, so the next band can be the same one, brought from another wavevector.", "The remaining notes are on the crystal's structure and ground state.", "Without a U, the gap in r²SCAN of a compound with moments on an open d shell can be several times too narrow."]}, "run_times": {"this_property": ["r²SCAN single point with band energies, 8 runs (48 atoms, 54 k-points, spin-polarised): from 35 s (bands at 1 k-point) to 5.5 min (bands at 160 k-points) on 16 vCPUs (AMD EPYC), summing to 30 min.", "BoltzTraP2, band interpolation and Boltzmann transport (48 atoms, 26 bands, 311 irreducible k-points): 7 s on 4 vCPUs (AMD EPYC).", "Together these used 7.9 vCPU-hours."]}}